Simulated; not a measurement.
{"series": "Reactions of CoCp(CO)2, by its Co–Cp, at models of a dielectric's sites", "what_changes": "the site", "about": "These values are gathered from the members' own records, and the series may have further members that aren't given here. A pair of members is compared in the methods that have both. The methods disagree on it if two put it in opposite orders, each by more than any stated margin, and it's otherwise too close to tell if one is within that margin. Signs are counted likewise. A percentage is null where the mean size is within the margin. Agreement between methods doesn't show that they're right.", "quantities": [{"quantity": "the reaction's enthalpy at 298 K, in kJ/mol", "methods_and_checks": ["Single points in def2-TZVPD in PySCF, on ωB97X-D3(BJ) structures (or in a few cases ωB97X-V's) that the learned potential OrbMol-v2 proposed, with harmonic thermal terms. Each is one reaction of free molecules in the gas, which was listed by rule, and the pair may react faster in another way. Against measurements on small molecules, ωB97M-V missed three of our five marks. Its reaction enthalpies are off by 7 kJ/mol on average (8%) in 27 cases with no transition metal, which passed, and by 20 (24%) in 14 with one, which missed. Its 16 rates of abstraction are off threefold on average, which passed. Its 12 other rates are off twentyfold, and their changes between like cases by 106%, which missed. The worst are its only two of transition metals: Ti(NMe2)4 with NH3 is ten million times too slow, for no known reason, and Fe(CO)4 with H2, which changes spin, 20,000 times too fast. Its 20 activation energies are off by 7 kJ/mol (42%), which missed. In that order CCSD(T), which lacks that Ti case, is off by 6%, 16%, elevenfold, eightfold and 21%. Four more cases have no calculated rate. Nearly all the rates are of silanes and germanes, and none is of Mo, W, Ru, Rh or Ir, nor of an exchange between centres, a silylation, an addition to an oxo or a transfer of O. The second reactant is a small molecule that stands for one site of a surface, and its other groups only cap the bonds that would go on into the solid. It's free in the gas, so it lacks the solid's stiffness, crowding and neighbouring sites, and a cap that bends round and binds can set a value or a trend. Each molecule is taken as a monomer, though some dimerise, as many of Al's do. No site's model was checked against a measurement on a surface. So a small difference between two sites may be chance."], "members": [{"member": "a chloride (silica, as SiCl(OSiH3)3), at its Si–Cl: CoCp(CO)2 + SiCl(OSiH3)3 → CoCl(CO)2 + Si(OSiH3)3(cyclo[CHCHCHCHCH]) (Cp is cyclopentadienyl, C5H5) (CoCl(CO)2 as a triplet)", "note": "Its own record has doubts.", "ωB97M-V": 92.0, "PW6B95-D3(BJ)": 104.8, "PBE0-D3(BJ)": 101.2, "r²SCAN-D4": 158.5}, {"member": "a fluoride (silica, as SiF(OSiH3)3), at its Si–F: CoCp(CO)2 + SiF(OSiH3)3 → CoF(CO)2 + Si(OSiH3)3(cyclo[CHCHCHCHCH]) (Cp is cyclopentadienyl, C5H5) (CoF(CO)2 as a triplet)", "note": "Its own record has doubts.", "ωB97M-V": 206.0, "PW6B95-D3(BJ)": 219.4, "PBE0-D3(BJ)": 211.1, "r²SCAN-D4": 264.7}, {"member": "a hydride (silica, as SiH(OSiH3)3), at its Si–H: CoCp(CO)2 + SiH(OSiH3)3 → CoH(CO)2 + Si(OSiH3)3(cyclo[CHCHCHCHCH]) (Cp is cyclopentadienyl, C5H5) (CoH(CO)2 as a triplet)", "note": "Its own record has doubts.", "ωB97M-V": 163.8, "PW6B95-D3(BJ)": 180.8, "PBE0-D3(BJ)": 171.1, "r²SCAN-D4": 222.7}, {"member": "a hydride on nitride (silicon nitride, as SiH(NH2)3), at its Si–H: CoCp(CO)2 + SiH(NH2)3 → CoH(CO)2 + Si(NH2)3(cyclo[CHCHCHCHCH]) (Cp is cyclopentadienyl, C5H5) (CoH(CO)2 as a triplet)", "note": "Its own record has doubts.", "ωB97M-V": 174.4, "PW6B95-D3(BJ)": 191.6, "PBE0-D3(BJ)": 181.3, "r²SCAN-D4": 232.7}, {"member": "a lone silanol (silica, as Si(OH)(OSiH3)3), at its Si–OH: CoCp(CO)2 + Si(OH)(OSiH3)3 → Co(OH)(CO)2 + Si(OSiH3)3(cyclo[CHCHCHCHCH]) (Cp is cyclopentadienyl, C5H5) (Co(OH)(CO)2 as a triplet)", "note": "Its own record has doubts.", "ωB97M-V": 213.8, "PW6B95-D3(BJ)": 223.2, "PBE0-D3(BJ)": 215.6, "r²SCAN-D4": 264.1}, {"member": "a methoxy group (silica, as Si(OCH3)(OSiH3)3), at its Si–OCH3: CoCp(CO)2 + Si(OCH3)(OSiH3)3 → Co(CH3O)(CO)2 + Si(OSiH3)3(cyclo[CHCHCHCHCH]) (Cp is cyclopentadienyl, C5H5) (Co(CH3O)(CO)2 as a triplet)", "note": "Its own record has doubts.", "ωB97M-V": 218.7, "PW6B95-D3(BJ)": 224.6, "PBE0-D3(BJ)": 216.3, "r²SCAN-D4": 259.8}, {"member": "a methyl (a low-k SiOCH, as Si(CH3)(OSiH3)3), at its Si–CH3: CoCp(CO)2 + Si(CH3)(OSiH3)3 → Co(CH3)(CO)2 + Si(OSiH3)3(cyclo[CHCHCHCHCH]) (Cp is cyclopentadienyl, C5H5) (Co(CH3)(CO)2 as a triplet)", "note": "Its own record has doubts.", "ωB97M-V": 204.5, "PW6B95-D3(BJ)": 217.1, "PBE0-D3(BJ)": 209.2, "r²SCAN-D4": 259.5}, {"member": "a phenolic hydroxyl (an oxidised carbon mask, or a resist, as C6H5OH), at its H–OC6H5: CoCp(CO)2 + C6H5OH → Co(OC6H5)(CO)2 + CpH (Cp is cyclopentadienyl, C5H5) (Co(OC6H5)(CO)2 as a triplet)", "note": "Its own record has doubts.", "ωB97M-V": 110.2, "PW6B95-D3(BJ)": 121.1, "PBE0-D3(BJ)": 120.1, "r²SCAN-D4": 159.7}, {"member": "a silanol on nitride (silicon nitride, as Si(OH)(NH2)3), at its H–OSi(NH2)3: CoCp(CO)2 + Si(OH)(NH2)3 → Co(OSi(NH2)3)(CO)2 + CpH (Cp is cyclopentadienyl, C5H5) (Co(OSi(NH2)3)(CO)2 as a triplet)", "note": "In the product the new group has bent back and binds the metal again (Co–N 2.17 Å, order 0.33), which lowers its enthalpy and entropy. A surface may not allow that, unless it's by a neighbouring group of the site itself. Its own record has other doubts.", "ωB97M-V": 69.3, "PW6B95-D3(BJ)": 78.8, "PBE0-D3(BJ)": 76.8, "r²SCAN-D4": 109.6}, {"member": "a silanol, in a model with no Si–H (silica, as Si(OH)4), at its H–OSi(OH)3: CoCp(CO)2 + Si(OH)4 → Co(OSi(OH)3)(CO)2 + CpH (Cp is cyclopentadienyl, C5H5) (Co(OSi(OH)3)(CO)2 as a triplet)", "note": "In the product the new group has bent back and binds the metal again (Co–O 2.26 Å, order 0.17), which lowers its enthalpy and entropy. A surface may not allow that, unless it's by a neighbouring group of the site itself. Its own record has other doubts.", "ωB97M-V": 79.0, "PW6B95-D3(BJ)": 91.5, "PBE0-D3(BJ)": 94.8, "r²SCAN-D4": 134.0}, {"member": "an amino group (silicon nitride, as Si(NH2)4), at its H–NHSi(NH2)3: CoCp(CO)2 + Si(NH2)4 → Co(NHSi(NH2)3)(CO)2 + CpH (Cp is cyclopentadienyl, C5H5) (Co(NHSi(NH2)3)(CO)2 as a triplet)", "note": "In the product the new group has bent back and binds the metal again (Co–N 2.18 Å, order 0.33), which lowers its enthalpy and entropy. A surface may not allow that, unless it's by a neighbouring group of the site itself. Its own record has other doubts.", "ωB97M-V": 102.3, "PW6B95-D3(BJ)": 110.3, "PBE0-D3(BJ)": 105.9, "r²SCAN-D4": 140.5}, {"member": "an amino group (silicon nitride, as Si(NH2)4), at its Si–NH2: CoCp(CO)2 + Si(NH2)4 → Co(NH2)(CO)2 + Si(NH2)3(cyclo[CHCHCHCHCH]) (Cp is cyclopentadienyl, C5H5) (Co(NH2)(CO)2 as a triplet)", "note": "Its own record has doubts.", "ωB97M-V": 213.7, "PW6B95-D3(BJ)": 222.8, "PBE0-D3(BJ)": 212.8, "r²SCAN-D4": 255.9}, {"member": "an amino group on oxide (silicon oxynitride, as Si(NH2)(OSiH3)3), at its Si–NH2: CoCp(CO)2 + Si(NH2)(OSiH3)3 → Co(NH2)(CO)2 + Si(OSiH3)3(cyclo[CHCHCHCHCH]) (Cp is cyclopentadienyl, C5H5) (Co(NH2)(CO)2 as a triplet)", "note": "Its own record has doubts.", "ωB97M-V": 203.0, "PW6B95-D3(BJ)": 210.7, "PBE0-D3(BJ)": 203.3, "r²SCAN-D4": 246.9}, {"member": "an oxygen vacancy, which is an Si–Si bond (silica, as Si(OH)3(Si(OH)3)), at its Si–Si(OH)3: CoCp(CO)2 + Si(OH)3(Si(OH)3) → Co(Si(OH)3)(CO)2 + Si(OH)3(cyclo[CHCHCHCHCH]) (Cp is cyclopentadienyl, C5H5) (Co(Si(OH)3)(CO)2 as a triplet)", "note": "Its own record has doubts.", "ωB97M-V": 144.1, "PW6B95-D3(BJ)": 158.4, "PBE0-D3(BJ)": 149.7, "r²SCAN-D4": 188.4}], "agreement": {"margin": 4.0, "all methods": {"on_each_member's_sign": {"agree": 14, "disagree": 0}, "on_each_pair's_order": {"agree": 78, "disagree": 4, "too_close_to_tell": 9}}, "PW6B95-D3(BJ) against ωB97M-V": {"on_each_member's_sign": {"agree": 14, "disagree": 0}, "on_each_pair's_order": {"agree": 83, "disagree": 0, "too_close_to_tell": 8}, "mean_difference": 11.4, "mean_absolute_difference_as_percent_of_the_mean_size": 7.3, "mean_absolute_difference_in_changes_between_members_as_percent_of_their_mean_size": 6.2}, "PBE0-D3(BJ) against ωB97M-V": {"on_each_member's_sign": {"agree": 14, "disagree": 0}, "on_each_pair's_order": {"agree": 83, "disagree": 0, "too_close_to_tell": 8}, "mean_difference": 5.31, "mean_absolute_difference_as_percent_of_the_mean_size": 3.7, "mean_absolute_difference_in_changes_between_members_as_percent_of_their_mean_size": 8.5}, "r²SCAN-D4 against ωB97M-V": {"on_each_member's_sign": {"agree": 14, "disagree": 0}, "on_each_pair's_order": {"agree": 78, "disagree": 4, "too_close_to_tell": 9}, "mean_difference": 50.2, "mean_absolute_difference_as_percent_of_the_mean_size": 32.0, "mean_absolute_difference_in_changes_between_members_as_percent_of_their_mean_size": 15.8}}}, {"quantity": "the enthalpy of the fastest path's highest saddle over the free reactants at 298 K, in kJ/mol", "methods_and_checks": ["Single points in def2-TZVPD in PySCF, on ωB97X-D3(BJ) structures (or in a few cases ωB97X-V's) that the learned potential OrbMol-v2 proposed, with harmonic thermal terms. Each is one reaction of free molecules in the gas, which was listed by rule, and the pair may react faster in another way. Against measurements on small molecules, ωB97M-V missed three of our five marks. Its reaction enthalpies are off by 7 kJ/mol on average (8%) in 27 cases with no transition metal, which passed, and by 20 (24%) in 14 with one, which missed. Its 16 rates of abstraction are off threefold on average, which passed. Its 12 other rates are off twentyfold, and their changes between like cases by 106%, which missed. The worst are its only two of transition metals: Ti(NMe2)4 with NH3 is ten million times too slow, for no known reason, and Fe(CO)4 with H2, which changes spin, 20,000 times too fast. Its 20 activation energies are off by 7 kJ/mol (42%), which missed. In that order CCSD(T), which lacks that Ti case, is off by 6%, 16%, elevenfold, eightfold and 21%. Four more cases have no calculated rate. Nearly all the rates are of silanes and germanes, and none is of Mo, W, Ru, Rh or Ir, nor of an exchange between centres, a silylation, an addition to an oxo or a transfer of O. The second reactant is a small molecule that stands for one site of a surface, and its other groups only cap the bonds that would go on into the solid. It's free in the gas, so it lacks the solid's stiffness, crowding and neighbouring sites, and a cap that bends round and binds can set a value or a trend. Each molecule is taken as a monomer, though some dimerise, as many of Al's do. No site's model was checked against a measurement on a surface. So a small difference between two sites may be chance."], "members": [{"member": "a chloride (silica, as SiCl(OSiH3)3), at its Si–Cl: CoCp(CO)2 + SiCl(OSiH3)3 → CoCl(CO)2 + Si(OSiH3)3(cyclo[CHCHCHCHCH]) (Cp is cyclopentadienyl, C5H5) (CoCl(CO)2 as a triplet)", "note": "Its own record has doubts.", "ωB97M-V": 119.3, "PW6B95-D3(BJ)": 118.0, "PBE0-D3(BJ)": 133.7, "r²SCAN-D4": 176.1}, {"member": "a fluoride (silica, as SiF(OSiH3)3), at its Si–F: CoCp(CO)2 + SiF(OSiH3)3 → CoF(CO)2 + Si(OSiH3)3(cyclo[CHCHCHCHCH]) (Cp is cyclopentadienyl, C5H5) (CoF(CO)2 as a triplet)", "note": "The highest saddle is also held by another of the model's groups (Co–O 2.10 Å, order 0.28). Unless that is a neighbouring group of the site itself, a surface may not offer it, so the saddle may lie too low. Its own record has other doubts.", "ωB97M-V": 134.4, "PW6B95-D3(BJ)": 147.8, "PBE0-D3(BJ)": 152.5, "r²SCAN-D4": 199.6}, {"member": "a hydride (silica, as SiH(OSiH3)3), at its Si–H: CoCp(CO)2 + SiH(OSiH3)3 → CoH(CO)2 + Si(OSiH3)3(cyclo[CHCHCHCHCH]) (Cp is cyclopentadienyl, C5H5) (CoH(CO)2 as a triplet)", "note": "Its own record has doubts.", "ωB97M-V": 123.6, "PW6B95-D3(BJ)": 132.1, "PBE0-D3(BJ)": 123.9, "r²SCAN-D4": 168.9}, {"member": "a hydride on nitride (silicon nitride, as SiH(NH2)3), at its Si–H: CoCp(CO)2 + SiH(NH2)3 → CoH(CO)2 + Si(NH2)3(cyclo[CHCHCHCHCH]) (Cp is cyclopentadienyl, C5H5) (CoH(CO)2 as a triplet)", "note": "The highest saddle is also held by another of the model's groups (Co–N 2.14 Å, order 0.36). Unless that is a neighbouring group of the site itself, a surface may not offer it, so the saddle may lie too low. Its own record has other doubts.", "ωB97M-V": 115.0, "PW6B95-D3(BJ)": 116.8, "PBE0-D3(BJ)": 111.7, "r²SCAN-D4": 155.3}, {"member": "a lone silanol (silica, as Si(OH)(OSiH3)3), at its Si–OH: CoCp(CO)2 + Si(OH)(OSiH3)3 → Co(OH)(CO)2 + Si(OSiH3)3(cyclo[CHCHCHCHCH]) (Cp is cyclopentadienyl, C5H5) (Co(OH)(CO)2 as a triplet)", "note": "The highest saddle is also held by another of the model's groups (Co–O 2.25 Å, order 0.19). Unless that is a neighbouring group of the site itself, a surface may not offer it, so the saddle may lie too low. Its own record has other doubts.", "ωB97M-V": 136.6, "PW6B95-D3(BJ)": 141.0, "PBE0-D3(BJ)": 146.9, "r²SCAN-D4": 193.8}, {"member": "a methoxy group (silica, as Si(OCH3)(OSiH3)3), at its Si–OCH3: CoCp(CO)2 + Si(OCH3)(OSiH3)3 → Co(CH3O)(CO)2 + Si(OSiH3)3(cyclo[CHCHCHCHCH]) (Cp is cyclopentadienyl, C5H5) (Co(CH3O)(CO)2 as a triplet)", "note": "Its own record has doubts.", "ωB97M-V": 138.5, "PW6B95-D3(BJ)": 156.7, "PBE0-D3(BJ)": 148.7, "r²SCAN-D4": 188.7}, {"member": "a methyl (a low-k SiOCH, as Si(CH3)(OSiH3)3), at its Si–CH3: CoCp(CO)2 + Si(CH3)(OSiH3)3 → Co(CH3)(CO)2 + Si(OSiH3)3(cyclo[CHCHCHCHCH]) (Cp is cyclopentadienyl, C5H5) (Co(CH3)(CO)2 as a triplet)", "note": "Its own record has doubts.", "ωB97M-V": 231.6, "PW6B95-D3(BJ)": 237.0, "PBE0-D3(BJ)": 237.9, "r²SCAN-D4": 271.5}, {"member": "a phenolic hydroxyl (an oxidised carbon mask, or a resist, as C6H5OH), at its H–OC6H5: CoCp(CO)2 + C6H5OH → Co(OC6H5)(CO)2 + CpH (Cp is cyclopentadienyl, C5H5) (Co(OC6H5)(CO)2 as a triplet)", "note": "Its own record has doubts.", "ωB97M-V": 83.5, "PW6B95-D3(BJ)": 97.6, "PBE0-D3(BJ)": 84.6, "r²SCAN-D4": 116.3}, {"member": "a silanol on nitride (silicon nitride, as Si(OH)(NH2)3), at its H–OSi(NH2)3: CoCp(CO)2 + Si(OH)(NH2)3 → Co(OSi(NH2)3)(CO)2 + CpH (Cp is cyclopentadienyl, C5H5) (Co(OSi(NH2)3)(CO)2 as a triplet)", "note": "The highest saddle is also held by another of the model's groups (Co–N 2.27 Å, order 0.29). Unless that is a neighbouring group of the site itself, a surface may not offer it, so the saddle may lie too low. Its own record has other doubts.", "ωB97M-V": 75.5, "PW6B95-D3(BJ)": 84.4, "PBE0-D3(BJ)": 73.4, "r²SCAN-D4": 107.5}, {"member": "a silanol, in a model with no Si–H (silica, as Si(OH)4), at its H–OSi(OH)3: CoCp(CO)2 + Si(OH)4 → Co(OSi(OH)3)(CO)2 + CpH (Cp is cyclopentadienyl, C5H5) (Co(OSi(OH)3)(CO)2 as a triplet)", "note": "Its own record has doubts.", "ωB97M-V": 77.9, "PW6B95-D3(BJ)": 92.0, "PBE0-D3(BJ)": 80.7, "r²SCAN-D4": 115.4}, {"member": "an amino group (silicon nitride, as Si(NH2)4), at its H–NHSi(NH2)3: CoCp(CO)2 + Si(NH2)4 → Co(NHSi(NH2)3)(CO)2 + CpH (Cp is cyclopentadienyl, C5H5) (Co(NHSi(NH2)3)(CO)2 as a triplet)", "note": "The highest saddle is also held by another of the model's groups (Co–N 2.35 Å, order 0.24). Unless that is a neighbouring group of the site itself, a surface may not offer it, so the saddle may lie too low. Its own record has other doubts.", "ωB97M-V": 128.0, "PW6B95-D3(BJ)": 132.9, "PBE0-D3(BJ)": 117.7, "r²SCAN-D4": 152.2}, {"member": "an amino group (silicon nitride, as Si(NH2)4), at its Si–NH2: CoCp(CO)2 + Si(NH2)4 → Co(NH2)(CO)2 + Si(NH2)3(cyclo[CHCHCHCHCH]) (Cp is cyclopentadienyl, C5H5) (Co(NH2)(CO)2 as a triplet)", "note": "The highest saddle is also held by another of the model's groups (Co–N 2.13 Å, order 0.38). Unless that is a neighbouring group of the site itself, a surface may not offer it, so the saddle may lie too low. Its own record has other doubts.", "ωB97M-V": 144.9, "PW6B95-D3(BJ)": 148.5, "PBE0-D3(BJ)": 147.1, "r²SCAN-D4": 196.5}], "agreement": {"margin": 4.0, "all methods": {"on_each_member's_sign": {"agree": 12, "disagree": 0}, "on_each_pair's_order": {"agree": 53, "disagree": 7, "too_close_to_tell": 6}}, "PW6B95-D3(BJ) against ωB97M-V": {"on_each_member's_sign": {"agree": 12, "disagree": 0}, "on_each_pair's_order": {"agree": 59, "disagree": 1, "too_close_to_tell": 6}, "mean_difference": 8.0, "mean_absolute_difference_as_percent_of_the_mean_size": 6.5, "mean_absolute_difference_in_changes_between_members_as_percent_of_their_mean_size": 16.0}, "PBE0-D3(BJ) against ωB97M-V": {"on_each_member's_sign": {"agree": 12, "disagree": 0}, "on_each_pair's_order": {"agree": 55, "disagree": 4, "too_close_to_tell": 7}, "mean_difference": 4.17, "mean_absolute_difference_as_percent_of_the_mean_size": 5.4, "mean_absolute_difference_in_changes_between_members_as_percent_of_their_mean_size": 21.8}, "r²SCAN-D4 against ωB97M-V": {"on_each_member's_sign": {"agree": 12, "disagree": 0}, "on_each_pair's_order": {"agree": 55, "disagree": 4, "too_close_to_tell": 7}, "mean_difference": 44.4, "mean_absolute_difference_as_percent_of_the_mean_size": 35.3, "mean_absolute_difference_in_changes_between_members_as_percent_of_their_mean_size": 33.3}}}]}